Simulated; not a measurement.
{"material": "I4/mmm Ba₂ZrS₄(001) on Pna2₁ MgGeN₂(100)", "family": "junctions of semiconductors and insulators", "design": {"substrate": "MgGeN2", "film": "Ba2ZrS4", "fit": 1}, "method": "One abrupt interface between two stoichiometric slabs in vacuum, at 0 K, with the film strained to the substrate. Indices are on the axes of each space group's standard setting. Each crystal was relaxed beforehand in r²SCAN+rVV10 in VASP. The learned potential PET-MAD ranked its faces and endings, and with D3 chose the arrangement, and but for magnetic metals and some other magnets set the film's thinning and inner displacements and each slab's far face, which DFT holds as they are. r²SCAN+rVV10 in our DFT code (PAW, 480 eV, dipole correction) relaxed up to 6 Å on each side of the interface, and the same atoms of each slab alone, for up to three pairs of endings. The values are those of the pair with the highest work of separation less the cost of its two cuts, which is the potential's less what the bare slabs gain in DFT. Band edges are those of the unstrained bulk crystals in HSE06, plus any spin–orbit shift from r²SCAN in VASP, lined up by the atoms' potentials in each slab's middle, and followed to the interface along any field there.", "check_against_measurements": {"summary": "The valence offsets were compared with published measurements on 103 pairs, whatever face was measured, and the conduction offsets on 40, many of them derived from measured gaps. They were 0.91 and 0.93 eV off (root mean square). Half of the valence offsets were within 0.38 eV, but 19 missed by over 1 eV, and the worst by 3.9 eV. Sorted afterwards, those with a face that is said to be made neutral by a partly filled plane, or with a warning of a field, did no better than predicting no change, and those with a gap of over 6 eV were about 1.2 eV off. The work and the dipole are unchecked. About a fifth of the library was added after this comparison: most of its magnets, ordered alloys and semimetals, every crystal of over 24 atoms, and those with Pr, Nd or a noble gas.", "properties": {"valence offset": {"bar": "missed, with a mean error in a change of 0.92 eV, against a bar of 0.35 and 1.76 for predicting no change", "least_change_taken_as_resolved": "0.95 eV"}, "conduction offset": {"bar": "missed, with a mean error in a change of 0.70 eV, against a bar of 0.35 and 1.42 for predicting no change", "least_change_taken_as_resolved": "0.95 eV"}}}, "known_limit": "Our DFT code often warns that a k-mesh, which is shifted off Γ, lacks the crystal's symmetry. For 107 bulk crystals with that warning, the HSE06 gaps were within 0.1 eV of VASP's. Its effect on the slabs is untested.", "warnings": ["Nothing tests how far the two crystals would react in time, or whether this interface could be grown. Other faces, endings or oxygen contents can give very different values."], "substrate": {"formula": "MgGeN2", "space_group": "Pna2_1", "lattice_lengths_A": [5.491, 6.593, 5.162], "face": "(100)", "cells_in_the_ending": 1, "outer_planes_before_relaxing": "MgGeN₂, MgGeN₂ at 1.0 Å, MgGeN₂ at 2.9 Å", "on_the_relaxed_bare_face": "each element's outermost atom lies at a depth of 0.0 Å for N, 0.1 Å for Mg and 0.5 Å for Ge", "hse06_gap_eV": 4.17, "r2scan_rvv10_gap_without_spin_orbit_coupling_eV": 3.33, "spin_orbit_coupling_included": true, "bare_ionisation_energy_eV": 6.41, "bare_electron_affinity_eV": 2.24}, "film": {"formula": "Ba2ZrS4", "space_group": "I4/mmm", "lattice_lengths_A": [4.958, 4.958, 15.764], "face": "(001)", "cells_in_the_ending": 1, "outer_planes_before_relaxing": "S, Ba at 0.3 Å, ZrS₂ at 2.6 Å", "on_the_relaxed_bare_face": "each element's outermost atom lies at a depth of 0.0 Å for S, 0.5 Å for Ba and 2.5 Å for Zr", "note": "The lattice lengths are the unstrained crystal's, and the bare levels the strained film's.", "hse06_gap_eV": 1.36, "r2scan_rvv10_gap_without_spin_orbit_coupling_eV": 0.9, "spin_orbit_coupling_included": true, "bare_ionisation_energy_eV": 5.03, "bare_electron_affinity_eV": 3.66}, "fit": "4 cells of Ba₂ZrS₄(001) on 3 of MgGeN₂(100), with [010] along [001], in 102.1 Å² and 252 atoms; the film is strained by +4.1% and −0.3% in the plane and −0.8% along its normal", "values": {"valence_offset_eV": -0.1, "conduction_offset_eV": -2.91, "work_of_separation_J_per_m2": 1.41, "shortest_distance_across_A": 2.37, "interface_dipole_eV": -1.48, "alignment": "between types I and II, as the two valence edges are nearly level"}, "standard_errors": {}, "definitions": {"valence_offset_eV": "The film's valence edge less the substrate's.", "conduction_offset_eV": "The film's conduction edge less the substrate's.", "work_of_separation_J_per_m2": "The energy to part the interface into two relaxed slabs, with the film still strained.", "shortest_distance_across_A": "The shortest distance between an atom of the substrate and one of the film.", "interface_dipole_eV": "How far joining raises the film's levels against the substrate's, from where a common vacuum level puts them."}, "search": ["the learned potential PET-MAD, with D3's dispersion, relaxed 32 placings, and has a work of separation of 1.47 J/m² for this one", "MgGeN₂ ends, before relaxing and in one cell of its face, in MgGeN₂, MgGeN₂ at 1.0 Å, MgGeN₂ at 2.9 Å", "Ba₂ZrS₄ ends, before relaxing and in one cell of its face, in S, Ba at 0.3 Å, ZrS₂ at 2.6 Å"], "other_endings": [], "bonding": "shortest distance across 2.37 Å (S–Ge, the film's atom first); contacts within 1.17 times their covalent radii and 0.7 Å of both atoms' shortest: S–Ge 2.0 per nm² at 2.37–2.42 Å, S–Mg 2.0 per nm² at 2.47–2.50 Å, Ba–N 5.9 per nm² at 2.52–3.32 Å, Ba–Ge 1.0 per nm² at 3.21 Å, Ba–Mg 1.0 per nm² at 3.41 Å", "structure": {"cell_A": [[5.162, 0.0, 0.0], [0.0, 19.779, 0.0], [0.0, 0.0, 53.76]], "symbols": "N Mg Ge N N Ge Mg N N Mg Ge N N Ge Mg N N Mg Ge N N Ge Mg N N Mg Ge N N Ge Mg N N Mg Ge N N Ge Mg N N Mg Ge N N Ge Mg N N Mg Ge N N Ge Mg N N Mg Ge N N Ge Mg N N Mg Ge N N Ge Mg N N Mg Ge N N Ge Mg N N Mg Ge N N Ge Mg N N Mg Ge N N Ge Mg N N Mg Ge N N Ge Mg N N Mg Ge N N Ge Mg N N Mg Ge N N Ge Mg N N Mg Ge N N Ge Mg N N Mg Ge N N Ge Mg N N Mg Ge N N Ge Mg N N Mg Ge N N Ge Mg N N Mg Ge N N Ge Mg N N Mg Ge N N Ge Mg N S Ba Zr S S Ba S S Ba Zr S S Ba S S Ba Zr S S Ba S S Ba Zr S S Ba S S Ba Zr S S Ba S S Ba Zr S S Ba S S Ba Zr S S Ba S S Ba Zr S S Ba S S Ba Zr S S Ba S S Ba Zr S S Ba S S Ba Zr S S Ba S S Ba Zr S S Ba S", "substrate_atoms": 168, "positions_from_the_learned_potential_A": [[0.49, 5.69, 6.67], [2.48, 5.78, 6.77], [2.42, 2.52, 7.19], [0.69, 2.59, 6.97], [3.29, 4.04, 7.53], [0.02, 4.23, 7.55], [5.16, 0.78, 7.61], [3.08, 0.94, 7.76], [0.47, 4.23, 9.42], [2.58, 4.14, 9.55], [2.53, 0.81, 9.6], [0.69, 0.7, 9.63], [3.28, 5.89, 10.31], [5.14, 5.75, 10.36], [5.16, 2.48, 10.42], [3.06, 2.35, 10.5], [0.49, 5.65, 12.16], [2.58, 5.78, 12.24], [2.54, 2.47, 12.31], [0.68, 2.59, 12.38], [3.26, 4.0, 13.04], [5.12, 4.13, 13.12], [5.16, 0.81, 13.18], [3.07, 0.95, 13.26], [0.49, 4.24, 14.91], [2.58, 4.11, 14.99], [2.54, 0.83, 15.05], [0.68, 0.71, 15.13], [3.26, 5.89, 15.79], [5.12, 5.76, 15.86], [5.16, 2.48, 15.92], [3.07, 2.35, 16.01], [0.49, 5.65, 17.65], [2.58, 5.78, 17.73], [2.54, 2.47, 17.8], [0.68, 2.59, 17.87], [3.26, 4.0, 18.53], [5.12, 4.13, 18.61], [5.16, 0.81, 18.67], [3.07, 0.95, 18.75], [0.49, 4.24, 20.4], [2.58, 4.09, 20.49], [2.55, 0.84, 20.55], [0.69, 0.69, 20.59], [3.28, 5.88, 21.25], [5.13, 5.74, 21.38], [5.16, 2.46, 21.39], [3.06, 2.35, 21.48], [0.49, 5.61, 23.2], [2.58, 5.76, 23.2], [2.57, 2.42, 23.33], [0.7, 2.53, 23.33], [3.26, 4.01, 23.97], [5.07, 4.02, 24.03], [5.13, 0.75, 24.08], [3.1, 0.93, 24.24], [0.49, 12.28, 6.67], [2.48, 12.37, 6.77], [2.42, 9.12, 7.19], [0.69, 9.18, 6.97], [3.29, 10.63, 7.53], [0.02, 10.82, 7.55], [5.16, 7.37, 7.61], [3.08, 7.53, 7.76], [0.47, 10.82, 9.42], [2.58, 10.74, 9.55], [2.53, 7.4, 9.6], [0.69, 7.29, 9.63], [3.28, 12.49, 10.31], [5.14, 12.34, 10.36], [5.16, 9.07, 10.42], [3.06, 8.94, 10.5], [0.49, 12.24, 12.16], [2.58, 12.37, 12.24], [2.54, 9.06, 12.31], [0.68, 9.18, 12.38], [3.26, 10.6, 13.04], [5.12, 10.72, 13.12], [5.16, 7.41, 13.18], [3.07, 7.54, 13.26], [0.49, 10.84, 14.91], [2.58, 10.7, 14.99], [2.54, 7.42, 15.05], [0.68, 7.3, 15.13], [3.26, 12.48, 15.79], [5.12, 12.36, 15.86], [5.16, 9.08, 15.92], [3.07, 8.94, 16.01], [0.49, 12.24, 17.65], [2.58, 12.37, 17.73], [2.54, 9.06, 17.8], [0.68, 9.18, 17.87], [3.26, 10.6, 18.53], [5.12, 10.72, 18.61], [5.16, 7.41, 18.67], [3.07, 7.54, 18.75], [0.48, 10.85, 20.39], [2.58, 10.71, 20.5], [2.56, 7.42, 20.55], [0.71, 7.26, 20.62], [3.26, 12.5, 21.28], [5.11, 12.4, 21.3], [0.01, 9.04, 21.33], [3.07, 8.95, 21.49], [0.51, 12.26, 23.1], [2.59, 12.46, 23.3], [2.6, 8.94, 23.33], [0.72, 9.18, 23.29], [3.28, 10.59, 24.02], [5.05, 10.69, 23.75], [5.12, 7.44, 24.18], [3.04, 7.45, 24.23], [0.49, 18.88, 6.67], [2.48, 18.96, 6.77], [2.42, 15.71, 7.19], [0.69, 15.78, 6.97], [3.29, 17.23, 7.53], [0.02, 17.42, 7.55], [5.16, 13.96, 7.61], [3.08, 14.12, 7.76], [0.47, 17.42, 9.42], [2.58, 17.33, 9.55], [2.53, 14.0, 9.6], [0.69, 13.89, 9.63], [3.28, 19.08, 10.31], [5.14, 18.94, 10.36], [5.16, 15.67, 10.42], [3.06, 15.53, 10.5], [0.49, 18.83, 12.16], [2.58, 18.97, 12.24], [2.54, 15.65, 12.31], [0.68, 15.78, 12.38], [3.26, 17.19, 13.04], [5.12, 17.31, 13.12], [5.16, 14.0, 13.18], [3.07, 14.13, 13.26], [0.49, 17.43, 14.91], [2.58, 17.3, 14.99], [2.54, 14.02, 15.05], [0.68, 13.89, 15.13], [3.26, 19.07, 15.79], [5.12, 18.95, 15.86], [5.16, 15.67, 15.92], [3.07, 15.54, 16.01], [0.49, 18.83, 17.65], [2.58, 18.97, 17.73], [2.54, 15.65, 17.8], [0.68, 15.78, 17.87], [3.26, 17.19, 18.53], [5.12, 17.31, 18.61], [5.16, 14.0, 18.67], [3.07, 14.13, 18.75], [0.48, 17.42, 20.38], [2.57, 17.31, 20.48], [2.55, 14.05, 20.54], [0.69, 13.92, 20.62], [3.27, 19.07, 21.27], [5.12, 18.95, 21.31], [0.01, 15.7, 21.47], [3.05, 15.57, 21.47], [0.52, 18.82, 23.07], [2.59, 18.97, 23.29], [2.6, 15.63, 23.3], [0.71, 15.8, 23.49], [3.28, 17.17, 24.07], [5.09, 17.37, 24.05], [5.12, 13.99, 24.22], [3.08, 14.17, 24.26], [0.3, 18.26, 47.09], [2.9, 0.96, 46.63], [0.31, 18.26, 44.57], [2.89, 18.26, 44.55], [0.31, 0.96, 44.53], [2.89, 0.96, 42.34], [0.3, 3.43, 41.97], [2.89, 0.96, 39.27], [0.3, 3.43, 38.91], [2.89, 0.96, 36.71], [0.3, 0.96, 36.71], [2.89, 18.26, 36.71], [0.3, 18.26, 34.51], [2.89, 0.96, 34.15], [0.3, 18.26, 31.45], [2.89, 0.96, 31.09], [0.27, 3.49, 28.95], [2.88, 3.43, 28.91], [0.27, 0.96, 28.77], [2.82, 1.02, 26.76], [0.47, 3.8, 26.29], [0.3, 13.31, 47.09], [2.9, 15.79, 46.63], [0.31, 13.32, 44.57], [2.89, 13.32, 44.55], [0.31, 15.79, 44.53], [2.89, 15.79, 42.34], [0.3, 18.26, 41.97], [2.89, 15.79, 39.27], [0.3, 18.26, 38.91], [2.89, 15.79, 36.71], [0.3, 15.79, 36.71], [2.89, 13.32, 36.71], [0.3, 13.32, 34.51], [2.89, 15.79, 34.15], [0.3, 13.32, 31.45], [2.89, 15.79, 31.09], [0.28, 18.25, 28.95], [2.87, 18.25, 28.88], [0.26, 15.8, 28.65], [2.78, 15.63, 26.53], [0.37, 18.48, 26.13], [0.3, 8.37, 47.09], [2.9, 10.85, 46.63], [0.31, 8.37, 44.57], [2.89, 8.37, 44.55], [0.31, 10.85, 44.53], [2.89, 10.85, 42.34], [0.3, 13.32, 41.97], [2.89, 10.85, 39.27], [0.3, 13.32, 38.91], [2.89, 10.85, 36.71], [0.3, 10.85, 36.71], [2.89, 8.37, 36.71], [0.3, 8.37, 34.51], [2.89, 10.85, 34.15], [0.3, 8.37, 31.45], [2.89, 10.85, 31.09], [0.29, 13.29, 28.93], [2.89, 13.35, 28.93], [0.3, 10.84, 29.0], [2.91, 10.76, 26.8], [0.4, 12.94, 26.4], [0.3, 3.42, 47.09], [2.9, 5.9, 46.63], [0.31, 3.43, 44.57], [2.89, 3.43, 44.55], [0.31, 5.9, 44.53], [2.89, 5.9, 42.34], [0.3, 8.37, 41.97], [2.89, 5.9, 39.27], [0.3, 8.37, 38.91], [2.89, 5.9, 36.71], [0.3, 5.9, 36.71], [2.89, 3.43, 36.71], [0.3, 3.43, 34.51], [2.89, 5.9, 34.15], [0.3, 3.43, 31.45], [2.89, 5.9, 31.09], [0.3, 8.37, 28.96], [2.89, 8.37, 28.97], [0.3, 5.9, 28.99], [2.85, 6.09, 26.62], [0.36, 8.35, 26.46]], "relaxed_positions_A": [[0.49, 5.69, 6.67], [2.48, 5.78, 6.77], [2.42, 2.52, 7.19], [0.69, 2.59, 6.97], [3.29, 4.04, 7.53], [0.02, 4.23, 7.55], [5.16, 0.78, 7.61], [3.08, 0.94, 7.76], [0.47, 4.23, 9.42], [2.58, 4.14, 9.55], [2.53, 0.81, 9.6], [0.69, 0.7, 9.63], [3.28, 5.89, 10.31], [5.14, 5.75, 10.36], [5.16, 2.48, 10.42], [3.06, 2.35, 10.5], [0.49, 5.65, 12.16], [2.58, 5.78, 12.24], [2.54, 2.47, 12.31], [0.68, 2.59, 12.38], [3.26, 4.0, 13.04], [5.12, 4.13, 13.12], [5.16, 0.81, 13.18], [3.07, 0.95, 13.26], [0.49, 4.24, 14.91], [2.58, 4.11, 14.99], [2.54, 0.83, 15.05], [0.68, 0.71, 15.13], [3.26, 5.89, 15.79], [5.12, 5.76, 15.86], [5.16, 2.48, 15.92], [3.07, 2.35, 16.01], [0.49, 5.65, 17.65], [2.58, 5.78, 17.73], [2.54, 2.47, 17.8], [0.68, 2.59, 17.87], [3.26, 4.0, 18.53], [5.12, 4.13, 18.61], [5.16, 0.81, 18.67], [3.07, 0.95, 18.75], [0.49, 4.24, 20.4], [2.58, 4.09, 20.49], [2.55, 0.84, 20.55], [0.69, 0.7, 20.6], [3.28, 5.88, 21.25], [5.12, 5.74, 21.38], [5.16, 2.46, 21.39], [3.06, 2.36, 21.49], [0.49, 5.61, 23.21], [2.58, 5.76, 23.2], [2.57, 2.42, 23.33], [0.69, 2.53, 23.34], [3.25, 4.01, 24.0], [5.06, 4.02, 24.02], [5.12, 0.75, 24.08], [3.09, 0.93, 24.25], [0.49, 12.28, 6.67], [2.48, 12.37, 6.77], [2.42, 9.12, 7.19], [0.69, 9.18, 6.97], [3.29, 10.63, 7.53], [0.02, 10.82, 7.55], [5.16, 7.37, 7.61], [3.08, 7.53, 7.76], [0.47, 10.82, 9.42], [2.58, 10.74, 9.55], [2.53, 7.4, 9.6], [0.69, 7.29, 9.63], [3.28, 12.49, 10.31], [5.14, 12.34, 10.36], [5.16, 9.07, 10.42], [3.06, 8.94, 10.5], [0.49, 12.24, 12.16], [2.58, 12.37, 12.24], [2.54, 9.06, 12.31], [0.68, 9.18, 12.38], [3.26, 10.6, 13.04], [5.12, 10.72, 13.12], [5.16, 7.41, 13.18], [3.07, 7.54, 13.26], [0.49, 10.84, 14.91], [2.58, 10.7, 14.99], [2.54, 7.42, 15.05], [0.68, 7.3, 15.13], [3.26, 12.48, 15.79], [5.12, 12.36, 15.86], [5.16, 9.08, 15.92], [3.07, 8.94, 16.01], [0.49, 12.24, 17.65], [2.58, 12.37, 17.73], [2.54, 9.06, 17.8], [0.68, 9.18, 17.87], [3.26, 10.6, 18.53], [5.12, 10.72, 18.61], [5.16, 7.41, 18.67], [3.07, 7.54, 18.75], [0.49, 10.85, 20.39], [2.58, 10.72, 20.5], [2.56, 7.42, 20.55], [0.7, 7.27, 20.63], [3.27, 12.5, 21.29], [5.12, 12.4, 21.3], [0.01, 9.05, 21.33], [3.08, 8.96, 21.49], [0.52, 12.26, 23.1], [2.6, 12.46, 23.3], [2.6, 8.94, 23.33], [0.72, 9.18, 23.3], [3.29, 10.59, 24.02], [5.05, 10.69, 23.75], [5.12, 7.44, 24.18], [3.04, 7.45, 24.24], [0.49, 18.88, 6.67], [2.48, 18.96, 6.77], [2.42, 15.71, 7.19], [0.69, 15.78, 6.97], [3.29, 17.23, 7.53], [0.02, 17.42, 7.55], [5.16, 13.96, 7.61], [3.08, 14.12, 7.76], [0.47, 17.42, 9.42], [2.58, 17.33, 9.55], [2.53, 14.0, 9.6], [0.69, 13.89, 9.63], [3.28, 19.08, 10.31], [5.14, 18.94, 10.36], [5.16, 15.67, 10.42], [3.06, 15.53, 10.5], [0.49, 18.83, 12.16], [2.58, 18.97, 12.24], [2.54, 15.65, 12.31], [0.68, 15.78, 12.38], [3.26, 17.19, 13.04], [5.12, 17.31, 13.12], [5.16, 14.0, 13.18], [3.07, 14.13, 13.26], [0.49, 17.43, 14.91], [2.58, 17.3, 14.99], [2.54, 14.02, 15.05], [0.68, 13.89, 15.13], [3.26, 19.07, 15.79], [5.12, 18.95, 15.86], [5.16, 15.67, 15.92], [3.07, 15.54, 16.01], [0.49, 18.83, 17.65], [2.58, 18.97, 17.73], [2.54, 15.65, 17.8], [0.68, 15.78, 17.87], [3.26, 17.19, 18.53], [5.12, 17.31, 18.61], [5.16, 14.0, 18.67], [3.07, 14.13, 18.75], [0.48, 17.42, 20.39], [2.57, 17.32, 20.48], [2.55, 14.05, 20.55], [0.69, 13.93, 20.63], [3.26, 19.07, 21.28], [5.11, 18.95, 21.31], [0.01, 15.7, 21.47], [3.06, 15.58, 21.48], [0.52, 18.82, 23.08], [2.59, 18.97, 23.3], [2.6, 15.63, 23.3], [0.71, 15.8, 23.51], [3.28, 17.18, 24.08], [5.08, 17.37, 24.06], [5.12, 13.97, 24.22], [3.09, 14.17, 24.26], [0.29, 18.24, 47.11], [2.89, 0.94, 46.65], [0.31, 18.25, 44.59], [2.88, 18.25, 44.56], [0.3, 0.94, 44.54], [2.88, 0.94, 42.35], [0.3, 3.42, 41.99], [2.88, 0.94, 39.29], [0.3, 3.42, 38.93], [2.88, 0.94, 36.73], [0.3, 0.94, 36.73], [2.88, 18.25, 36.73], [0.3, 18.25, 34.53], [2.88, 0.94, 34.17], [0.3, 18.25, 31.47], [2.88, 0.94, 31.11], [0.27, 3.47, 28.95], [2.87, 3.42, 28.93], [0.26, 0.95, 28.81], [2.82, 0.99, 26.76], [0.44, 3.79, 26.32], [0.29, 13.3, 47.11], [2.89, 15.78, 46.65], [0.31, 13.31, 44.59], [2.88, 13.31, 44.56], [0.3, 15.78, 44.54], [2.88, 15.78, 42.35], [0.3, 18.25, 41.99], [2.88, 15.78, 39.29], [0.3, 18.25, 38.93], [2.88, 15.78, 36.73], [0.3, 15.78, 36.73], [2.88, 13.31, 36.73], [0.3, 13.31, 34.53], [2.88, 15.78, 34.17], [0.3, 13.31, 31.47], [2.88, 15.78, 31.11], [0.27, 18.24, 28.95], [2.86, 18.24, 28.91], [0.24, 15.79, 28.67], [2.76, 15.63, 26.5], [0.36, 18.48, 26.17], [0.29, 8.36, 47.11], [2.89, 10.83, 46.65], [0.31, 8.36, 44.59], [2.88, 8.36, 44.56], [0.3, 10.83, 44.54], [2.88, 10.83, 42.35], [0.3, 13.31, 41.99], [2.88, 10.83, 39.29], [0.3, 13.31, 38.93], [2.88, 10.83, 36.73], [0.3, 10.83, 36.73], [2.88, 8.36, 36.73], [0.3, 8.36, 34.53], [2.88, 10.83, 34.17], [0.3, 8.36, 31.47], [2.88, 10.83, 31.11], [0.28, 13.28, 28.93], [2.87, 13.33, 28.95], [0.28, 10.82, 29.03], [2.89, 10.73, 26.77], [0.37, 12.9, 26.41], [0.29, 3.41, 47.11], [2.89, 5.89, 46.65], [0.31, 3.42, 44.59], [2.88, 3.42, 44.56], [0.3, 5.89, 44.54], [2.88, 5.89, 42.35], [0.3, 8.36, 41.99], [2.88, 5.89, 39.29], [0.3, 8.36, 38.93], [2.88, 5.89, 36.73], [0.3, 5.89, 36.73], [2.88, 3.42, 36.73], [0.3, 3.42, 34.53], [2.88, 5.89, 34.17], [0.3, 3.42, 31.47], [2.88, 5.89, 31.11], [0.29, 8.36, 28.97], [2.88, 8.36, 28.98], [0.28, 5.9, 29.03], [2.85, 6.06, 26.58], [0.35, 8.34, 26.47]], "largest_force_eV_per_A": 0.029}, "run_times": ["structure search with the learned potential PET-MAD and D3 (252 atoms): 743 s on 16 vCPUs (AMD EPYC).", "r²SCAN+rVV10 potentials and edges of a bulk crystal in our DFT code, 2 runs (7 to 16 atoms): 7 to 9 s each on 16 vCPUs (AMD EPYC).", "HSE06 band edges of a bulk crystal in our DFT code, 2 runs (7 to 16 atoms): 10 to 14 s each on 16 vCPUs (AMD EPYC).", "r²SCAN+rVV10 relaxation of a slab in our DFT code, 3 runs (84 to 252 atoms): 77 to 1,564 s each on 16 vCPUs (Intel Xeon).", "r²SCAN+rVV10 single point of a slab in our DFT code, 3 runs (84 to 252 atoms): 76 to 475 s each on 16 vCPUs (Intel Xeon)."]}